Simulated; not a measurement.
{"material": "F-43m CdS(111)A on P-3m1 Ge₂As₂Te₅(0001)", "family": "junctions of semiconductors and insulators", "design": {"substrate": "Ge2As2Te5", "film": "CdS F-43m", "fit": 1}, "method": "One abrupt interface between two stoichiometric slabs in vacuum, at 0 K, with the film strained to the substrate. Indices are on the axes of each space group's standard setting. Each crystal was relaxed beforehand in r²SCAN+rVV10 in VASP. The learned potential PET-MAD ranked its faces and endings, and with D3 chose the arrangement, and but for magnetic metals and some other magnets set the film's thinning and inner displacements and each slab's far face, which DFT holds as they are. r²SCAN+rVV10 in our DFT code (PAW, 480 eV, dipole correction) relaxed up to 6 Å on each side of the interface, and the same atoms of each slab alone, for up to three pairs of endings. The values are those of the pair with the highest work of separation less the cost of its two cuts, which is the potential's less what the bare slabs gain in DFT. Band edges are those of the unstrained bulk crystals in HSE06, plus any spin–orbit shift from r²SCAN in VASP, lined up by the atoms' potentials in each slab's middle, and followed to the interface along any field there.", "check_against_measurements": {"summary": "The valence offsets were compared with published measurements on 103 pairs, whatever face was measured, and the conduction offsets on 40, many of them derived from measured gaps. They were 0.91 and 0.93 eV off (root mean square). Half of the valence offsets were within 0.38 eV, but 19 missed by over 1 eV, and the worst by 3.9 eV. Sorted afterwards, those with a face that is said to be made neutral by a partly filled plane, or with a warning of a field, did no better than predicting no change, and those with a gap of over 6 eV were about 1.2 eV off. The work and the dipole are unchecked. About a fifth of the library was added after this comparison: most of its magnets, ordered alloys and semimetals, every crystal of over 24 atoms, and those with Pr, Nd or a noble gas.", "properties": {"valence offset": {"bar": "missed, with a mean error in a change of 0.92 eV, against a bar of 0.35 and 1.76 for predicting no change", "least_change_taken_as_resolved": "0.95 eV"}, "conduction offset": {"bar": "missed, with a mean error in a change of 0.70 eV, against a bar of 0.35 and 1.42 for predicting no change", "least_change_taken_as_resolved": "0.95 eV"}}}, "known_limit": "Our DFT code often warns that a k-mesh, which is shifted off Γ, lacks the crystal's symmetry. For 107 bulk crystals with that warning, the HSE06 gaps were within 0.1 eV of VASP's. Its effect on the slabs is untested.", "warnings": ["Spin–orbit coupling may close or invert Ge₂As₂Te₅'s gap, which these edges don't allow for, so they may be out by a few tenths of an eV.", "Nothing tests how far the two crystals would react in time, or whether this interface could be grown. Other faces, endings or oxygen contents can give very different values."], "caution": "Some of these results are doubtful; see the notes after them.", "substrate": {"formula": "Ge2As2Te5", "space_group": "P-3m1", "lattice_lengths_A": [4.111, 4.111, 16.885], "face": "(0001)", "cells_in_the_ending": 1, "outer_planes_before_relaxing": "Te, As at 1.5 Å", "on_the_relaxed_bare_face": "each element's outermost atom lies at a depth of 0.0 Å for Te, 1.5 Å for As and 5.1 Å for Ge", "hse06_gap_eV": 0.45, "r2scan_rvv10_gap_without_spin_orbit_coupling_eV": 0.33, "spin_orbit_coupling_included": true, "bare_ionisation_energy_eV": 4.76, "bare_electron_affinity_eV": 4.31}, "film": {"formula": "CdS", "space_group": "F-43m", "lattice_lengths_A": [5.862, 5.862, 5.862], "face": "(111)A", "cells_in_the_ending": 4, "outer_planes_before_relaxing": "Cd₃, S₄ at 0.8 Å", "on_the_relaxed_bare_face": "each element's outermost atom lies at a depth of 0.0 Å for Cd and 0.1 Å for S", "note": "The lattice lengths are the unstrained crystal's, and the bare levels the strained film's.", "hse06_gap_eV": 2.11, "r2scan_rvv10_gap_without_spin_orbit_coupling_eV": 1.5, "spin_orbit_coupling_included": true, "bare_ionisation_energy_eV": 5.86, "bare_electron_affinity_eV": 3.75}, "fit": "4 cells of CdS(111)A on 4 of Ge₂As₂Te₅(0001), with [1-10] along [11-20], in 58.5 Å² and 128 atoms; the film is strained by −0.8% and −0.8% in the plane and +0.8% along its normal", "values": {"valence_offset_eV": -0.64, "conduction_offset_eV": 1.02, "work_of_separation_J_per_m2": 0.4, "shortest_distance_across_A": 3.14, "interface_dipole_eV": 0.46, "alignment": "straddling (type I), with the lower conduction edge in Ge₂As₂Te₅ and the higher valence edge in Ge₂As₂Te₅"}, "standard_errors": {}, "definitions": {"valence_offset_eV": "The film's valence edge less the substrate's.", "conduction_offset_eV": "The film's conduction edge less the substrate's.", "work_of_separation_J_per_m2": "The energy to part the interface into two relaxed slabs, with the film still strained.", "shortest_distance_across_A": "The shortest distance between an atom of the substrate and one of the film.", "interface_dipole_eV": "How far joining raises the film's levels against the substrate's, from where a common vacuum level puts them."}, "search": ["the learned potential PET-MAD, with D3's dispersion, relaxed 32 placings of 2 pairs of endings, and has a work of separation of 0.44 J/m² for this one", "Ge₂As₂Te₅ ends, before relaxing and in one cell of its face, in Te, As at 1.5 Å", "CdS(111)A is made neutral by a partly filled outer plane, and ends, before relaxing and in 4 cells of its face, in Cd₃, S₄ at 0.8 Å"], "other_endings": ["in the same DFT with CdS ending in S, Cd₄ at 2.5 Å, which ranks 0.15 J/m² behind: valence offset −1.34 eV, conduction offset +0.32 eV, dipole +0.53 eV and work of separation 0.35 J/m², with a bare ionisation energy of 6.63 eV for CdS and Cd–Te nearest across (its joined cell's furthest atom, of S, moved 2.61 Å; less sure, for a field in a slab, a rearranged joined cell and a rearranged bare slab)"], "bonding": "shortest distance across 3.14 Å (Cd–Te, the film's atom first); contacts within 1.17 times their covalent radii and 0.7 Å of both atoms' shortest: Cd–Te 5.1 per nm² at 3.14–3.15 Å", "structure": {"cell_A": [[8.222, 0.0, 0.0], [-4.111, 7.12, 0.0], [0.0, 0.0, 69.12]], "symbols": "Te As Te Ge Te Ge Te As Te Te As Te Ge Te Ge Te As Te Te As Te Ge Te Ge Te As Te Te As Te Ge Te Ge Te As Te Te As Te Ge Te Ge Te As Te Te As Te Ge Te Ge Te As Te Te As Te Ge Te Ge Te As Te Te As Te Ge Te Ge Te As Te Cd S S S S Cd Cd Cd Cd S S S S Cd Cd Cd Cd S S S S Cd Cd Cd Cd S S S S Cd Cd Cd Cd S S S S Cd Cd Cd Cd S S S S Cd Cd Cd Cd S S S S Cd Cd Cd", "substrate_atoms": 72, "positions_from_the_learned_potential_A": [[2.06, 1.19, 6.85], [0.0, 0.0, 8.41], [0.0, 2.37, 10.24], [2.06, 1.19, 11.93], [0.0, 0.0, 13.71], [-0.0, 2.37, 15.48], [2.06, 1.19, 17.18], [0.0, 0.0, 19.05], [-0.0, 2.37, 20.58], [2.06, 1.19, 23.72], [0.0, 0.0, 25.25], [-0.0, 2.37, 27.12], [2.06, 1.19, 28.82], [0.0, 0.0, 30.59], [-0.0, 2.37, 32.37], [2.06, 1.19, 34.07], [4.07, 7.09, 35.92], [-0.01, 2.38, 37.42], [0.0, 4.75, 6.85], [-2.05, 3.56, 8.41], [-2.05, 5.94, 10.24], [-0.0, 4.75, 11.93], [-2.06, 3.56, 13.71], [-2.06, 5.93, 15.48], [-0.0, 4.75, 17.18], [-2.06, 3.56, 19.05], [-2.06, 5.93, 20.58], [-0.0, 4.75, 23.72], [-2.06, 3.56, 25.25], [-2.06, 5.93, 27.12], [-0.0, 4.75, 28.82], [-2.06, 3.56, 30.59], [-2.06, 5.93, 32.37], [0.0, 4.76, 34.09], [6.16, 3.55, 35.89], [-2.06, 5.94, 37.42], [6.17, 1.19, 6.85], [4.11, 0.0, 8.41], [4.12, 2.37, 10.24], [6.17, 1.19, 11.93], [-0.0, 7.12, 13.71], [4.11, 2.37, 15.48], [6.17, 1.19, 17.18], [-0.0, 7.12, 19.05], [4.11, 2.37, 20.58], [6.17, 1.19, 23.72], [-0.0, 7.12, 25.25], [4.11, 2.37, 27.12], [6.17, 1.19, 28.82], [-0.0, 7.12, 30.59], [4.11, 2.37, 32.37], [6.17, 1.19, 34.09], [0.04, 7.08, 35.92], [4.11, 2.38, 37.42], [4.11, 4.75, 6.85], [2.06, 3.56, 8.41], [2.06, 5.94, 10.24], [4.11, 4.75, 11.93], [2.06, 3.56, 13.71], [2.06, 5.93, 15.48], [4.11, 4.75, 17.18], [2.06, 3.56, 19.05], [2.06, 5.93, 20.58], [4.11, 4.75, 23.72], [2.06, 3.56, 25.25], [2.06, 5.93, 27.12], [4.11, 4.75, 28.82], [2.06, 3.56, 30.59], [2.06, 5.93, 32.37], [4.11, 4.75, 34.09], [2.05, 3.61, 35.92], [2.05, 5.94, 37.54], [0.01, 0.04, 62.27], [6.26, 1.19, 61.27], [1.98, 1.19, 61.29], [0.02, 4.8, 61.45], [4.13, 4.88, 61.27], [1.91, 5.88, 60.3], [-1.87, 5.9, 60.31], [0.01, 2.62, 60.31], [4.12, 2.42, 60.61], [2.07, 5.99, 57.8], [-2.03, 5.99, 57.8], [0.02, 2.43, 57.81], [4.13, 2.43, 58.0], [2.07, 3.62, 56.99], [-2.04, 3.62, 56.99], [0.02, 0.06, 56.99], [4.13, 0.06, 56.99], [2.07, 3.62, 54.46], [-2.04, 3.62, 54.46], [0.02, 0.06, 54.46], [4.13, 0.06, 54.46], [2.07, 1.24, 53.58], [6.18, 1.24, 53.58], [4.13, 4.8, 53.58], [0.02, 4.8, 53.58], [2.07, 1.24, 51.05], [6.18, 1.24, 51.05], [4.13, 4.8, 51.05], [0.02, 4.8, 51.05], [-2.04, 5.99, 50.17], [2.07, 5.99, 50.17], [4.13, 2.43, 50.17], [0.02, 2.43, 50.17], [-2.04, 5.99, 47.64], [2.07, 5.99, 47.64], [4.13, 2.43, 47.64], [0.02, 2.43, 47.64], [-2.04, 3.62, 46.76], [2.07, 3.62, 46.76], [4.13, 0.06, 46.76], [0.02, 0.06, 46.76], [-2.04, 3.62, 44.21], [2.07, 3.63, 44.25], [4.13, 0.06, 44.25], [0.01, 0.06, 44.25], [6.18, 1.22, 43.32], [2.07, 1.25, 43.43], [0.03, 4.82, 43.32], [4.11, 4.82, 43.33], [6.18, 1.03, 40.8], [2.07, 1.26, 40.88], [0.21, 4.93, 40.81], [3.92, 4.93, 40.81], [-2.05, 5.85, 40.53], [-0.11, 2.52, 40.52], [4.26, 2.52, 40.52]], "relaxed_positions_A": [[2.06, 1.19, 6.85], [0.0, 0.0, 8.41], [0.0, 2.37, 10.24], [2.06, 1.19, 11.93], [0.0, 0.0, 13.71], [0.0, 2.37, 15.48], [2.06, 1.19, 17.18], [0.0, 0.0, 19.05], [0.0, 2.37, 20.58], [2.06, 1.19, 23.72], [0.0, 0.0, 25.25], [0.0, 2.37, 27.12], [2.06, 1.19, 28.82], [0.0, 0.0, 30.59], [0.0, 2.37, 32.37], [2.1, 1.17, 34.07], [4.0, 7.12, 35.94], [0.02, 2.36, 37.44], [0.0, 4.75, 6.85], [-2.05, 3.56, 8.41], [-2.05, 5.94, 10.24], [0.0, 4.75, 11.93], [-2.06, 3.56, 13.71], [-2.06, 5.93, 15.48], [0.0, 4.75, 17.18], [-2.06, 3.56, 19.05], [-2.06, 5.93, 20.58], [0.0, 4.75, 23.72], [-2.06, 3.56, 25.25], [-2.06, 5.93, 27.12], [0.0, 4.75, 28.82], [-2.06, 3.56, 30.59], [-2.06, 5.93, 32.37], [0.04, 4.73, 34.09], [6.11, 3.59, 35.92], [-2.04, 5.92, 37.44], [6.17, 1.19, 6.85], [4.11, 0.0, 8.41], [4.12, 2.37, 10.24], [6.17, 1.19, 11.93], [0.0, 7.12, 13.71], [4.11, 2.37, 15.48], [6.17, 1.19, 17.18], [0.0, 7.12, 19.05], [4.11, 2.37, 20.58], [6.17, 1.19, 23.72], [0.0, 7.12, 25.25], [4.11, 2.37, 27.12], [6.17, 1.19, 28.82], [0.0, 7.12, 30.59], [4.11, 2.37, 32.37], [6.2, 1.16, 34.09], [-0.03, 7.13, 35.94], [4.13, 2.36, 37.44], [4.11, 4.75, 6.85], [2.06, 3.56, 8.41], [2.06, 5.94, 10.24], [4.11, 4.75, 11.93], [2.06, 3.56, 13.71], [2.06, 5.93, 15.48], [4.11, 4.75, 17.18], [2.06, 3.56, 19.05], [2.06, 5.93, 20.58], [4.11, 4.75, 23.72], [2.06, 3.56, 25.25], [2.06, 5.93, 27.12], [4.11, 4.75, 28.82], [2.06, 3.56, 30.59], [2.06, 5.93, 32.37], [4.14, 4.73, 34.1], [1.99, 3.65, 35.95], [2.07, 5.92, 37.56], [0.03, 0.03, 62.28], [6.28, 1.18, 61.28], [2.0, 1.18, 61.29], [0.03, 4.79, 61.45], [4.15, 4.87, 61.27], [1.93, 5.87, 60.31], [-1.85, 5.88, 60.31], [0.03, 2.61, 60.31], [4.14, 2.4, 60.61], [2.09, 5.98, 57.8], [-2.02, 5.98, 57.81], [0.04, 2.42, 57.81], [4.15, 2.42, 58.0], [2.09, 3.61, 56.99], [-2.02, 3.61, 56.99], [0.04, 0.05, 56.99], [4.15, 0.05, 56.99], [2.09, 3.61, 54.46], [-2.02, 3.61, 54.46], [0.04, 0.05, 54.46], [4.15, 0.05, 54.46], [2.09, 1.23, 53.58], [6.2, 1.23, 53.58], [4.15, 4.79, 53.58], [0.04, 4.79, 53.58], [2.09, 1.23, 51.05], [6.2, 1.23, 51.05], [4.15, 4.79, 51.05], [0.04, 4.79, 51.05], [-2.02, 5.98, 50.17], [2.09, 5.98, 50.17], [4.15, 2.42, 50.17], [0.04, 2.42, 50.17], [-2.02, 5.98, 47.64], [2.09, 5.98, 47.64], [4.15, 2.42, 47.64], [0.04, 2.42, 47.64], [-2.02, 3.61, 46.77], [2.09, 3.61, 46.77], [4.15, 0.05, 46.77], [0.04, 0.05, 46.77], [-2.03, 3.61, 44.2], [2.09, 3.61, 44.25], [4.15, 0.04, 44.25], [0.03, 0.05, 44.25], [6.2, 1.21, 43.33], [2.09, 1.23, 43.43], [0.06, 4.81, 43.33], [4.12, 4.81, 43.32], [6.22, 0.99, 40.8], [2.1, 1.23, 40.87], [0.25, 4.9, 40.8], [3.94, 4.91, 40.79], [-2.01, 5.82, 40.59], [-0.08, 2.49, 40.58], [4.3, 2.49, 40.58]], "largest_force_eV_per_A": 0.022}, "notes_on_the_results": {"warnings": ["CdS's bare levels, and so the dipole, are those of its partly filled plane, and may be far from a real surface's. So may the line-up, where the crystals hardly bond."]}, "run_times": ["structure search with the learned potential PET-MAD and D3 (128 atoms): 201 s on 16 vCPUs (Intel Xeon).", "r²SCAN+rVV10 potentials and edges of a bulk crystal in our DFT code, 2 runs (2 to 9 atoms): 10 to 13 s each on 16 vCPUs (Intel Xeon).", "HSE06 band edges of a bulk crystal in our DFT code, 2 runs (2 to 9 atoms): 7 to 16 s each on 16 vCPUs (Intel Xeon).", "r²SCAN+rVV10 relaxation of a slab in our DFT code, 5 runs (56 to 128 atoms): 38 to 449 s each on 16 vCPUs (AMD EPYC, Intel Xeon).", "r²SCAN+rVV10 single point of a slab in our DFT code, 5 runs (56 to 128 atoms): 60 to 828 s each on 16 vCPUs (AMD EPYC, Intel Xeon)."]}